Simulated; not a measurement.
{"series": "Adsorption of OHx on a free monolayer of MoS₂, beyond DFT", "what_changes": "the number of H", "about": "These values are gathered from the members' own records, and the series may have further members that aren't given here. A pair of members is compared in the methods that have both. The methods disagree on it if two put it in opposite orders, each by more than any stated margin, and it's otherwise too close to tell if one is within that margin. Signs are counted likewise. A percentage is null where the mean size is within the margin. Agreement between methods doesn't show that they're right.", "quantities": [{"quantity": "adsorption energy, in eV", "methods_and_checks": ["Plane-wave PAW DFT, with one adsorbate in a periodic slab's cell. A learned potential proposed the poses, r²SCAN+rVV10 relaxed the best, and the other functionals took its lowest structure, which they relaxed again on metals and left as it was elsewhere, so another form may be lower in them. Each value is for the lowest structure found in which the adsorbate stays whole, counted from the clean slab and the free adsorbate, and is negative for binding. A member that reacted in every start, or in effect in its lowest structure, is missing. Reactions weren't searched for and no barrier was calculated, so a member with no remark on a lower product may be only metastable too. Members can also differ in their cell, as each one's coverage shows, and unlike surfaces in their slab's thickness and in how fully they're ended. The methods beyond DFT are single points on r²SCAN+rVV10's structures. The RPA takes the whole slab and PBEsol's orbitals, and rSE adds renormalised single excitations. A CCSD(T)-corrected value is RPA+rSE's on the slab, or failing that r²SCAN+rVV10's, plus CCSD(T)'s difference from it on a capped cluster."], "members": [{"member": "O", "note": "0.7 per nm²; O bonded to the surface's S at 1.47 Å; in r²SCAN+rVV10 its class is unchecked against measurements; in RPA+rSE its class is unchecked against measurements", "RPA+rSE": -3.23, "RPA": -2.77, "r²SCAN+rVV10": -3.4, "rev-vdW-DF2": -3.64, "RPBE-D3": -3.4, "HSE06-D3": -3.21, "ωB97M-V": -3.06}, {"member": "H2O", "note": "0.7 per nm²; no bond to the surface; in r²SCAN+rVV10 its class is unchecked against measurements; in RPA+rSE its class is unchecked against measurements; a value beyond DFT has a doubt", "RPA+rSE": -0.14, "RPA": -0.07, "r²SCAN+rVV10": -0.14, "rev-vdW-DF2": -0.13, "RPBE-D3": -0.14, "HSE06-D3": -0.16, "ωB97M-V": -0.14}], "agreement": {"margin": 0.05, "all methods": {"on_each_member's_sign": {"agree": 2, "disagree": 0}, "on_each_pair's_order": {"agree": 1, "disagree": 0}}, "RPA against RPA+rSE": {"on_each_member's_sign": {"agree": 2, "disagree": 0}, "on_each_pair's_order": {"agree": 1, "disagree": 0}, "mean_difference": 0.265, "mean_absolute_difference_as_percent_of_the_mean_size": 15.7, "mean_absolute_difference_in_changes_between_members_as_percent_of_their_mean_size": 12.6}, "r²SCAN+rVV10 against RPA+rSE": {"on_each_member's_sign": {"agree": 2, "disagree": 0}, "on_each_pair's_order": {"agree": 1, "disagree": 0}, "mean_difference": -0.085, "mean_absolute_difference_as_percent_of_the_mean_size": 5.0, "mean_absolute_difference_in_changes_between_members_as_percent_of_their_mean_size": 5.5}, "rev-vdW-DF2 against RPA+rSE": {"on_each_member's_sign": {"agree": 2, "disagree": 0}, "on_each_pair's_order": {"agree": 1, "disagree": 0}, "mean_difference": -0.2, "mean_absolute_difference_as_percent_of_the_mean_size": 12.5, "mean_absolute_difference_in_changes_between_members_as_percent_of_their_mean_size": 13.6}, "RPBE-D3 against RPA+rSE": {"on_each_member's_sign": {"agree": 2, "disagree": 0}, "on_each_pair's_order": {"agree": 1, "disagree": 0}, "mean_difference": -0.085, "mean_absolute_difference_as_percent_of_the_mean_size": 5.0, "mean_absolute_difference_in_changes_between_members_as_percent_of_their_mean_size": 5.5}, "HSE06-D3 against RPA+rSE": {"on_each_member's_sign": {"agree": 2, "disagree": 0}, "on_each_pair's_order": {"agree": 1, "disagree": 0}, "mean_difference": 0.0, "mean_absolute_difference_as_percent_of_the_mean_size": 1.2, "mean_absolute_difference_in_changes_between_members_as_percent_of_their_mean_size": 1.3}, "ωB97M-V against RPA+rSE": {"on_each_member's_sign": {"agree": 2, "disagree": 0}, "on_each_pair's_order": {"agree": 1, "disagree": 0}, "mean_difference": 0.085, "mean_absolute_difference_as_percent_of_the_mean_size": 5.0, "mean_absolute_difference_in_changes_between_members_as_percent_of_their_mean_size": 5.5}}}]}